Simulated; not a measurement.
{"formula": "Ag2P2O7", "space_group": "C2/m", "property": "Bader charges", "method": {"name": "r²SCAN, with Bader's analysis of the density", "program": "our DFT code", "known_error": "In our tests on over 100 crystals, our DFT code's and VASP's mean charges of an element differed by 0.01 e in the median, and by about 0.3 e at most, in perchlorates, where our DFT code's match a calculation with all the electrons."}, "notes": ["Sites are numbered by element in the order of the structure's list, and are given only where an element's atoms differ by 0.05 e or more.", "A Bader charge is not an oxidation state: in a salt it's usually smaller, and in an alloy it also counts how the atoms share the space.", "Our own script averages the atoms' charges, and gives any maximum of the density on a bond between two like atoms of a non-metal or metalloid to those atoms.", "The remaining notes are on the crystal's structure and ground state.", "r²SCAN can choose the wrong magnetic order, or give one to a crystal that really has none."], "caution": "The crystal's structure or ground state is in some doubt; see the notes after the results.", "values": {"mean_charges_e": {"Ag": 1.16, "P": 3.88, "O": -1.44}, "charges_of_unlike_sites_e": {"O1": -1.64, "O2": -1.36, "O3": -1.43}, "mean_basin_volumes_Å3": {"Ag": 16.4, "P": 2.8, "O": 14.4}}, "structure": {"cell": {"a": 7.205, "b": 8.866, "c": 4.581, "beta": 107.91}, "sites": [["Ag", "4g", 0, 0.3053, 0], ["P", "4i", 0.1974, 0, 0.4163], ["O", "2c", 0, 0, 0.5], ["O", "4i", 0.3638, 0, 0.7247], ["O", "8j", 0.207, 0.1434, 0.2423]], "relaxed_in": "r²SCAN", "starting_structure": "a guess, made by putting other elements into another crystal's structure, and relaxing or resizing it with learned potentials"}, "ground_state": {"method": "r²SCAN", "program": "our DFT code", "energy_above_hull_meV_per_atom": 9, "magnetic_order": "antiferromagnetic"}, "notes_on_the_results": {"notes": ["The remaining notes are on the crystal's structure and ground state.", "The crystal's relaxation began in space group C2/c with 22 atoms in the primitive cell, and ended within 0.03 Å of the higher symmetry of space group C2/m.", "The crystal lies 9 meV per atom above another structure of this formula, one built by analogy with a form of Pd₂P₂O₇, in space group C2/c.", "Without a U, the gap in r²SCAN of a compound with moments on an open d shell can be several times too narrow."]}, "run_times": {"this_property": ["Our DFT code, r²SCAN single point with Bader charges (44 atoms, 72 k-points, spin-polarised): 58 s on 16 vCPUs (AMD EPYC)."]}}